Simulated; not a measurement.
{"material": "Pm-3m ScPd₃(110) on R-3m RbNdO₂(10-14)", "family": "metals on semiconductors and insulators", "design": {"substrate": "RbNdO2", "film": "ScPd3", "fit": 1}, "method": "One abrupt interface between two stoichiometric slabs in vacuum, at 0 K, with the film strained to the substrate. Indices are on the axes of each space group's standard setting. Each crystal was relaxed beforehand in r²SCAN+rVV10 in VASP. The learned potential PET-MAD ranked its faces and endings, and with D3 chose the arrangement, and but for magnetic metals and some other magnets set the film's thinning and inner displacements and each slab's far face, which DFT holds as they are. r²SCAN+rVV10 in our DFT code (PAW, 480 eV, dipole correction) relaxed up to 6 Å on each side of the interface, and the same atoms of each slab alone, for up to three pairs of endings. The values are those of the pair with the highest work of separation less the cost of its two cuts, which is the potential's less what the bare slabs gain in DFT. Band edges are those of the unstrained bulk crystals in HSE06, plus any spin–orbit shift from r²SCAN in VASP, lined up by the atoms' potentials in each slab's middle, and followed to the interface along any field there.", "check_against_measurements": {"summary": "The barriers were compared with published measurements on 249 pairs, whatever face was measured and with a pair's two barriers related by its measured gap, and were 0.45 eV off for electrons and 0.53 for holes (root mean square), with the largest misses on wide gaps. Their differences between two substrates under one metal beat predicting none, though for electrons only narrowly without the gaps of over 5 eV, but those between two metals on one substrate didn't: they were 0.44 eV off against 0.38, though 70% of those measured at 0.2 eV or more had the right sign. The works were compared with those of 62 pairs, mostly from liquid drops on ceramics or glass and then raised by 28% (the median by which the solid metals' calculated surface energies exceed their liquids' measured surface tensions), and were 0.76 J/m² too high on average, most of all on nitrides, SiC and diamond, and their differences were worse than predicting none (1.04 against 0.54 J/m²). The dipole is unchecked. Where two metals' barriers were calculated to differ by 0.65 eV or more, the measured difference was typically a third of that, so a ranking of metals is the calculation's, and may not hold in real contacts. The 25 electron barriers that were calculated at 0.6 eV or less, with 1.5 eV or more for holes, were 0.5 eV too low on average. About a fifth of the library was added after this comparison: most of its magnets, ordered alloys and semimetals, every crystal of over 24 atoms, and those with Pr, Nd or a noble gas. Eleven electron barriers with those metals, seven of them Cr's, were then 0.77 eV off, or 0.43 without Cr on BN, which was 2.2 eV too low. Three more were stopped unfinished.", "properties": {"electron barrier": {"bar": "missed, with an error in a change of substrate of 0.63 eV, against a bar of 0.40 and 1.31 for predicting no change", "least_change_taken_as_resolved": "0.65 eV"}, "hole barrier": {"bar": "missed, with an error in a change of substrate of 0.80 eV, against a bar of 0.40 and 1.71 for predicting no change", "least_change_taken_as_resolved": "0.8 eV"}}, "failed": {"a barrier's change between two metals on one substrate": "an error of 0.44 eV, against a bar of 0.40 and 0.38 for predicting no change", "work of separation": "an error in a change of 1.04 J/m², against a bar of 0.45 and 0.54 for predicting no change"}}, "known_limit": "Against measurements of liquid metals on crystals with a gap, this method's works of separation did worse than predicting no change. They are those of ideal, clean faces, and can be many times the measured ones, above all on diamond, SiC and nitrides.", "warnings": ["The 4f electrons of Nd are held in the core, as for a trivalent atom, by pslibrary's PAW files with an added f projector that was set by agreement with VASP.", "In real RbNdO₂, 4f levels can lie inside this gap, which may then be narrower by half an eV or more, and neither code has them.", "Nothing tests how far the two crystals would react in time, or whether this interface could be grown. Other faces, endings or oxygen contents can give very different values."], "caution": "Some of these results are doubtful; see the notes after them.", "substrate": {"formula": "RbNdO2", "space_group": "R-3m", "lattice_lengths_A": [3.634, 3.634, 19.558], "face": "(10-14)", "cells_in_the_ending": 1, "outer_planes_before_relaxing": "RbNdO, O at 0.5 Å, RbNdO at 2.8 Å", "on_the_relaxed_bare_face": "each element's outermost atom lies at a depth of 0.0 Å for Rb, 0.2 Å for O and 0.4 Å for Nd", "hse06_gap_eV": 4.79, "r2scan_rvv10_gap_without_spin_orbit_coupling_eV": 3.8, "spin_orbit_coupling_included": true, "bare_ionisation_energy_eV": 4.71, "bare_electron_affinity_eV": -0.08}, "film": {"formula": "ScPd3", "space_group": "Pm-3m", "lattice_lengths_A": [3.966, 3.966, 3.966], "face": "(110)", "cells_in_the_ending": 1, "outer_planes_before_relaxing": "ScPd, Pd₂ at 1.4 Å, ScPd at 2.8 Å", "on_the_relaxed_bare_face": "each element's outermost atom lies at a depth of 0.0 Å for Pd and 0.1 Å for Sc", "note": "The lattice lengths are the unstrained crystal's, and the bare levels the strained film's.", "bare_work_function_eV": 3.75}, "fit": "4 cells of ScPd₃(110) on 3 of RbNdO₂(10-14), with [001] along [20-2-1], in 84.5 Å² and 164 atoms; the film is strained by −2.2% and −2.8% in the plane and +2.5% along its normal", "values": {"electron_barrier_eV": 0.72, "hole_barrier_eV": 4.07, "work_of_separation_J_per_m2": 1.41, "shortest_distance_across_A": 2.07, "interface_dipole_eV": 3.11}, "standard_errors": {"work_of_separation_J_per_m2": 0.01, "electron_barrier_eV": 0.64, "hole_barrier_eV": 0.64, "interface_dipole_eV": 0.26, "shortest_distance_across_A": 0.03}, "definitions": {"electron_barrier_eV": "The substrate's conduction edge less the Fermi level.", "hole_barrier_eV": "The Fermi level less the substrate's valence edge.", "work_of_separation_J_per_m2": "The energy to part the interface into two relaxed slabs, with the film still strained.", "shortest_distance_across_A": "The shortest distance between an atom of the substrate and one of the film.", "interface_dipole_eV": "How far joining raises the film's levels against the substrate's, from where a common vacuum level puts them.", "standard_errors": "Rough allowances for tied endings, a field in a slab, charge in r²SCAN's bands or a semimetal's gap on the k-mesh. They aren't statistical, and leave out the method's own error."}, "search": ["the learned potential PET-MAD, with D3's dispersion, relaxed 30 placings of 3 pairs of endings, and has a work of separation of 1.48 J/m² for this one", "RbNdO₂ ends, before relaxing and in one cell of its face, in RbNdO, O at 0.5 Å, RbNdO at 2.8 Å", "ScPd₃ ends, before relaxing and in one cell of its face, in ScPd, Pd₂ at 1.4 Å, ScPd at 2.8 Å", "the potential has no spin, and was given La in place of Nd"], "other_endings": ["in the same DFT with ScPd₃ ending in Pd₂, ScPd at 1.4 Å, Pd₂ at 2.8 Å, which ranks 0.02 J/m² behind: electron barrier 2.00 eV, hole barrier 2.79 eV, dipole +2.60 eV and work of separation 1.39 J/m², with a bare work function of 4.52 eV for ScPd₃ and Pd–O nearest across (its joined cell's furthest atom, of Pd, moved 0.28 Å)", "in the same DFT with ScPd₃ ending in Pd, ScPd at 1.4 Å, Pd₂ at 2.8 Å (the cut goes through a plane of Pd₂, and leaves it partly filled, with Pd), which ranks 0.40 J/m² behind: electron barrier 2.02 eV, hole barrier 2.77 eV, dipole +2.20 eV and work of separation 1.18 J/m², with a bare work function of 4.14 eV for ScPd₃ and Pd–O nearest across (its joined cell's furthest atom, of Pd, moved 0.53 Å)", "another pair of endings ties with the first, in this ranking or in the potential's alone, so its values could have come first"], "bonding": "shortest distance across 2.07 Å (Sc–O, the film's atom first); contacts within 1.17 times their covalent radii and 0.7 Å of both atoms' shortest: Sc–O 4.7 per nm² at 2.07–2.18 Å, Pd–Nd 7.1 per nm² at 2.93–3.63 Å, Pd–Rb 4.7 per nm² at 3.15–3.66 Å", "structure": {"cell_A": [[0.0, 7.753, 0.0], [-10.902, 0.0, 0.0], [0.0, 0.0, 44.8]], "symbols": "O Rb Nd O O Rb Nd O O Rb Nd O O Rb Nd O O Rb Nd O O Rb Nd O O Rb Nd O O Rb Nd O O Rb Nd O O Rb Nd O O Rb Nd O O Rb Nd O O Rb Nd O O Rb Nd O O Rb Nd O O Rb Nd O O Rb Nd O O Rb Nd O O Rb Nd O O Rb Nd O O Rb Nd O Pd Pd Sc Pd Pd Pd Sc Pd Pd Pd Sc Pd Pd Pd Sc Pd Pd Pd Sc Pd Pd Pd Sc Pd Pd Pd Sc Pd Pd Pd Sc Pd Pd Pd Sc Pd Pd Pd Sc Pd Pd Pd Sc Pd Pd Pd Sc Pd Pd Pd Sc Pd Pd Pd Sc Pd Pd Pd Sc Pd Pd Pd Sc Pd Pd Pd Sc Pd Pd Pd Sc Pd Pd Pd Sc Pd Pd Pd Sc Pd", "substrate_atoms": 84, "positions_from_the_learned_potential_A": [[-5.45, 7.48, 6.88], [-7.26, 5.16, 6.66], [-7.27, 1.21, 7.01], [-5.45, 2.88, 7.2], [-7.27, 1.46, 9.36], [-5.45, 6.9, 9.64], [-5.45, 3.1, 9.58], [-3.63, 4.66, 9.86], [-5.45, 3.24, 12.11], [-7.27, 0.94, 12.34], [-7.27, 4.82, 12.34], [-5.45, 6.39, 12.58], [-7.27, 4.95, 14.75], [-5.45, 2.64, 14.99], [-5.45, 6.52, 14.99], [-3.63, 0.34, 15.22], [-5.45, 6.65, 17.4], [-7.27, 4.35, 17.63], [-7.27, 0.47, 17.63], [-5.45, 2.04, 17.87], [-7.22, 0.68, 20.12], [-5.42, 6.12, 20.5], [-5.44, 2.22, 20.37], [-3.63, 3.74, 20.99], [-5.66, 2.41, 23.35], [-7.44, 0.15, 22.96], [-3.64, 3.99, 23.47], [-5.62, 5.62, 23.5], [-1.82, 7.48, 6.88], [-3.63, 5.16, 6.66], [-3.64, 1.21, 7.01], [-1.82, 2.88, 7.2], [-3.63, 1.46, 9.36], [-1.81, 6.9, 9.64], [-1.82, 3.1, 9.58], [-0.0, 4.66, 9.86], [-1.82, 3.24, 12.11], [-3.63, 0.94, 12.34], [-3.63, 4.82, 12.34], [-1.82, 6.39, 12.58], [-3.63, 4.95, 14.75], [-1.82, 2.64, 14.99], [-1.82, 6.52, 14.99], [-0.0, 0.34, 15.22], [-1.82, 6.65, 17.4], [-3.63, 4.35, 17.63], [-3.63, 0.47, 17.63], [-1.82, 2.04, 17.87], [-3.63, 0.66, 20.16], [-1.84, 6.12, 20.5], [-1.83, 2.21, 20.39], [-0.11, 3.83, 20.53], [-1.6, 2.4, 23.33], [-3.65, 0.13, 23.24], [-10.77, 4.09, 22.96], [-1.64, 5.62, 23.49], [-9.09, 7.48, 6.88], [-10.9, 5.16, 6.66], [-0.0, 1.21, 7.01], [-9.09, 2.88, 7.2], [-10.9, 1.46, 9.36], [-9.08, 6.9, 9.64], [-9.09, 3.1, 9.58], [-7.27, 4.66, 9.86], [-9.08, 3.24, 12.11], [-10.9, 0.94, 12.34], [-10.9, 4.82, 12.34], [-9.08, 6.39, 12.58], [-10.9, 4.95, 14.75], [-9.08, 2.64, 14.99], [-9.08, 6.52, 14.99], [-7.27, 0.34, 15.22], [-9.08, 6.65, 17.4], [-10.9, 4.35, 17.63], [-10.9, 0.47, 17.63], [-9.08, 2.04, 17.87], [-0.04, 0.68, 20.12], [-9.08, 6.13, 20.14], [-9.09, 2.27, 20.26], [-7.16, 3.84, 20.53], [-9.08, 2.45, 22.57], [-10.71, 0.15, 22.96], [-7.4, 4.09, 22.96], [-9.08, 5.64, 22.72], [-2.27, 4.02, 38.14], [-5.02, 4.02, 38.14], [-6.37, 2.09, 36.81], [-3.64, 2.09, 36.76], [-5.01, 4.03, 35.34], [-2.28, 4.03, 35.34], [-3.64, 2.09, 33.95], [-6.37, 2.09, 33.93], [-2.28, 4.02, 32.53], [-5.01, 4.02, 32.53], [-6.37, 2.09, 31.09], [-3.64, 2.09, 31.09], [-5.03, 4.03, 29.7], [-2.26, 4.03, 29.7], [-3.64, 2.09, 28.39], [-6.4, 2.09, 28.23], [-2.25, 4.01, 26.86], [-5.03, 4.01, 26.87], [-6.24, 2.1, 25.37], [-3.64, 2.07, 25.72], [-7.72, 4.02, 38.14], [-10.47, 4.02, 38.14], [-0.92, 2.09, 36.81], [-9.09, 2.09, 36.76], [-10.46, 4.03, 35.34], [-7.73, 4.03, 35.34], [-9.09, 2.09, 33.95], [-0.92, 2.09, 33.93], [-7.73, 4.02, 32.53], [-10.46, 4.02, 32.53], [-0.92, 2.09, 31.09], [-9.09, 2.09, 31.09], [-10.44, 4.03, 29.63], [-7.75, 4.03, 29.64], [-9.09, 2.09, 28.15], [-0.89, 2.09, 28.23], [-7.7, 4.02, 26.67], [-10.49, 4.02, 26.66], [-1.05, 2.09, 25.36], [-9.09, 2.15, 25.28], [-2.27, 0.15, 38.14], [-5.02, 0.15, 38.14], [-6.37, 5.96, 36.81], [-3.64, 5.96, 36.76], [-5.01, 0.15, 35.34], [-2.28, 0.15, 35.34], [-3.64, 5.96, 33.95], [-6.37, 5.96, 33.93], [-2.28, 0.15, 32.53], [-5.01, 0.15, 32.53], [-6.37, 5.96, 31.09], [-3.64, 5.96, 31.09], [-5.03, 0.15, 29.7], [-2.26, 0.15, 29.69], [-3.64, 5.96, 28.38], [-6.4, 5.96, 28.24], [-2.22, 0.16, 26.84], [-5.06, 0.16, 26.85], [-6.24, 5.96, 25.44], [-3.64, 5.98, 25.74], [-7.72, 0.15, 38.14], [-10.47, 0.15, 38.14], [-0.92, 5.96, 36.81], [-9.09, 5.96, 36.76], [-10.46, 0.15, 35.34], [-7.73, 0.15, 35.34], [-9.09, 5.96, 33.95], [-0.92, 5.96, 33.93], [-7.73, 0.15, 32.53], [-10.46, 0.15, 32.53], [-0.92, 5.96, 31.09], [-9.09, 5.96, 31.09], [-10.44, 0.15, 29.64], [-7.75, 0.15, 29.64], [-9.09, 5.96, 28.14], [-0.89, 5.97, 28.23], [-7.73, 0.16, 26.64], [-10.45, 0.16, 26.64], [-1.04, 5.96, 25.43], [-9.09, 5.91, 25.28]], "relaxed_positions_A": [[-5.45, 7.48, 6.88], [-7.26, 5.16, 6.66], [-7.27, 1.21, 7.01], [-5.45, 2.88, 7.2], [-7.27, 1.46, 9.36], [-5.45, 6.9, 9.64], [-5.45, 3.1, 9.58], [-3.63, 4.66, 9.86], [-5.45, 3.24, 12.11], [-7.27, 0.94, 12.34], [-7.27, 4.82, 12.34], [-5.45, 6.39, 12.58], [-7.27, 4.95, 14.75], [-5.45, 2.64, 14.99], [-5.45, 6.52, 14.99], [-3.63, 0.34, 15.22], [-5.45, 6.65, 17.4], [-7.27, 4.35, 17.63], [-7.27, 0.47, 17.63], [-5.45, 2.04, 17.87], [-7.25, 0.64, 20.03], [-5.43, 6.05, 20.42], [-5.45, 2.17, 20.32], [-3.64, 3.67, 20.86], [-5.65, 2.31, 23.14], [-7.45, 0.04, 22.82], [-3.64, 3.91, 23.35], [-5.62, 5.5, 23.34], [-1.82, 7.48, 6.88], [-3.63, 5.16, 6.66], [-3.64, 1.21, 7.01], [-1.82, 2.88, 7.2], [-3.63, 1.46, 9.36], [-1.81, 6.9, 9.64], [-1.82, 3.1, 9.58], [-0.0, 4.66, 9.86], [-1.82, 3.24, 12.11], [-3.63, 0.94, 12.34], [-3.63, 4.82, 12.34], [-1.82, 6.39, 12.58], [-3.63, 4.95, 14.75], [-1.82, 2.64, 14.99], [-1.82, 6.52, 14.99], [0.0, 0.34, 15.22], [-1.82, 6.65, 17.4], [-3.63, 4.35, 17.63], [-3.63, 0.47, 17.63], [-1.82, 2.04, 17.87], [-3.63, 0.62, 20.06], [-1.84, 6.05, 20.43], [-1.82, 2.17, 20.33], [-0.08, 3.75, 20.48], [-1.63, 2.31, 23.13], [-3.64, 0.05, 23.05], [-10.76, 3.97, 22.87], [-1.65, 5.49, 23.34], [-9.09, 7.48, 6.88], [-10.9, 5.16, 6.66], [-0.0, 1.21, 7.01], [-9.09, 2.88, 7.2], [-10.9, 1.46, 9.36], [-9.08, 6.9, 9.64], [-9.09, 3.1, 9.58], [-7.27, 4.66, 9.86], [-9.08, 3.24, 12.11], [-10.9, 0.94, 12.34], [-10.9, 4.82, 12.34], [-9.08, 6.39, 12.58], [-10.9, 4.95, 14.75], [-9.08, 2.64, 14.99], [-9.08, 6.52, 14.99], [-7.27, 0.34, 15.22], [-9.08, 6.65, 17.4], [-10.9, 4.35, 17.63], [-10.9, 0.47, 17.63], [-9.08, 2.04, 17.87], [-0.02, 0.64, 20.03], [-9.09, 6.06, 20.1], [-9.09, 2.21, 20.22], [-7.19, 3.75, 20.48], [-9.09, 2.35, 22.5], [-10.72, 0.04, 22.82], [-7.41, 3.97, 22.87], [-9.09, 5.51, 22.64], [-2.27, 3.96, 38.01], [-5.01, 3.96, 38.01], [-6.37, 2.02, 36.68], [-3.64, 2.02, 36.62], [-5.01, 3.96, 35.21], [-2.28, 3.96, 35.21], [-3.64, 2.02, 33.82], [-6.37, 2.02, 33.8], [-2.28, 3.96, 32.39], [-5.01, 3.96, 32.39], [-6.37, 2.02, 30.96], [-3.64, 2.02, 30.96], [-5.03, 3.96, 29.55], [-2.25, 3.96, 29.55], [-3.64, 2.02, 28.26], [-6.4, 2.02, 28.07], [-2.26, 3.94, 26.7], [-5.02, 3.94, 26.7], [-6.2, 2.02, 25.22], [-3.64, 1.98, 25.55], [-7.72, 3.96, 38.01], [-10.47, 3.96, 38.01], [-0.92, 2.02, 36.68], [-9.09, 2.02, 36.62], [-10.46, 3.96, 35.21], [-7.73, 3.96, 35.21], [-9.09, 2.02, 33.82], [-0.92, 2.02, 33.8], [-7.73, 3.96, 32.39], [-10.46, 3.96, 32.39], [-0.92, 2.02, 30.96], [-9.09, 2.02, 30.96], [-10.44, 3.96, 29.48], [-7.75, 3.96, 29.48], [-9.09, 2.01, 28.03], [-0.88, 2.02, 28.07], [-7.7, 3.94, 26.48], [-10.49, 3.94, 26.48], [-1.07, 2.02, 25.22], [-9.09, 2.08, 25.09], [-2.27, 0.08, 38.01], [-5.01, 0.08, 38.01], [-6.37, 5.89, 36.68], [-3.64, 5.9, 36.62], [-5.01, 0.08, 35.21], [-2.28, 0.08, 35.21], [-3.64, 5.89, 33.82], [-6.37, 5.9, 33.8], [-2.28, 0.08, 32.39], [-5.01, 0.08, 32.39], [-6.37, 5.9, 30.96], [-3.64, 5.9, 30.96], [-5.03, 0.08, 29.55], [-2.26, 0.08, 29.55], [-3.64, 5.89, 28.25], [-6.4, 5.89, 28.08], [-2.22, 0.09, 26.71], [-5.06, 0.09, 26.71], [-6.21, 5.86, 25.29], [-3.64, 5.93, 25.58], [-7.72, 0.08, 38.01], [-10.47, 0.08, 38.01], [-0.92, 5.89, 36.68], [-9.09, 5.9, 36.62], [-10.46, 0.08, 35.21], [-7.73, 0.08, 35.21], [-9.09, 5.89, 33.82], [-0.92, 5.9, 33.8], [-7.73, 0.08, 32.39], [-10.46, 0.08, 32.39], [-0.92, 5.9, 30.96], [-9.09, 5.9, 30.96], [-10.44, 0.08, 29.49], [-7.74, 0.08, 29.49], [-9.09, 5.9, 28.02], [-0.88, 5.89, 28.08], [-7.73, 0.09, 26.47], [-10.45, 0.09, 26.47], [-1.07, 5.86, 25.29], [-9.09, 5.84, 25.11]], "largest_force_eV_per_A": 0.057}, "notes_on_the_results": {"warnings": ["The slab of RbNdO₂ carries a field, by which its levels are put 0.40 eV lower at the interface than in its middle. The values are less sure for that."]}, "run_times": ["structure search with the learned potential PET-MAD and D3 (164 atoms): 258 s on 16 vCPUs (Intel Xeon).", "r²SCAN+rVV10 potentials and edges of a bulk crystal in our DFT code (4 atoms): 4 s on 16 vCPUs (AMD EPYC).", "HSE06 band edges of a bulk crystal in our DFT code (4 atoms): 22 s on 16 vCPUs (AMD EPYC).", "r²SCAN+rVV10 relaxation of a slab in our DFT code, 2 runs (164 atoms): 2,496 to 4,042 s each on 16 vCPUs (AMD EPYC).", "r²SCAN+rVV10 single point of a slab in our DFT code (164 atoms): 1,756 s on 60 vCPUs (Intel Xeon).", "r²SCAN+rVV10 relaxation of a slab in our DFT code, 6 runs (80 to 164 atoms): 59 to 1,807 s each on 16 vCPUs (AMD EPYC, Intel Xeon).", "r²SCAN+rVV10 single point of a slab in our DFT code, 4 runs (80 to 84 atoms): 47 to 125 s each on 16 vCPUs (AMD EPYC).", "r²SCAN+rVV10 single point of a slab in our DFT code, 2 runs (164 atoms): 322 to 692 s each on 60 vCPUs (Intel Xeon)."]}